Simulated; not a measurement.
{"reaction": "HfCl4 + Ga(CH3)3 → Hf(CH3)Cl3 + Ga(CH3)2Cl", "what": "Exchange of ligands in the gas: Cl on Hf changes places with CH3 on the Ga of Ga(CH3)3.", "about": "One reaction of two uncharged molecules in the gas. The first is a precursor for atomic layer or chemical vapour deposition, a fragment of one or the product of its earlier exchanges, and the other a co-reactant, etchant, by-product or radical that it may meet. Such reactions run where doses overlap, and are only analogues of those on a surface. The reaction was listed by rule, so the same pair may react faster in another way, and its molecules may never have been made. Each is taken as a monomer, though some, such as BH3 and many of Al's, dimerise. Formulas show which atoms are joined, and no multiple bonds.", "method": {"program": "PySCF 2.15.1, in Gaussian basis sets with density fitting. Elements beyond Kr have scalar-relativistic core potentials, and lighter ones no relativity.", "search": "The learned potential OrbMol-v2 searched each molecule's shapes, conformers and spins. It sought the path from random guesses with the bonds half made, and by drawing the free molecules together, and followed each saddle down on both sides. Isomers of one complex are taken to interconvert freely.", "structures": "The lowest few forms of each molecule and the lowest path's saddles were relaxed in ωB97X-D3(BJ), in def2-TZVP with def2-SVP on C and H. So were that path's intermediates, and the reactants' complex and the deepest one where the potential binds them by over 34 kJ/mol, in one whole spin. That functional also gave the harmonic vibrations (by finite differences), the dipoles, the Mayer bond orders and the Hirshfeld charges, whose free atoms are spherical, spin-restricted Hartree–Fock ones.", "energies": "Single points on those structures in def2-TZVPD, with no counterpoise correction. ωB97M-V is the main method, and each molecule has the spin that is lowest in it. Open shells are unrestricted, and so is a singlet saddle, pair's complex or molecule with a partly filled d shell, where ωB97X-D3(BJ) finds that lower. Those states were tested for stability only in that functional, from which the others start. The d⁰ molecules of Cr, Ru and Os were tested too, unless a doubt says otherwise, but are taken as open shells only where all four functionals prefer that by 8 kJ/mol or more, since exact exchange favours it. Other singlet molecules are restricted and untested. r²SCAN has no exact exchange, and usually puts barriers too low. Spin–orbit coupling is left out, but for the levels of free O, OH and halogen atoms, which are from separate first-order PBE0 runs in our DFT code.", "CCSD(T)": "On restricted Hartree–Fock orbitals with a frozen core, in def2-TZVPP, plus MP2's change on going to def2-QZVPP. It isn't extrapolated to a complete basis. Transition metals' outer s and p shells, and the d shells of Ga to Br and In to I, are correlated in these valence bases with no counterpoise correction, which overbinds their saddles and complexes (by up to 26 kJ/mol, or 39%, in a few tests in MP2).", "thermal_terms": "Ideal gases at 1 bar, of rigid rotors with unscaled harmonic vibrations, each in one conformer. The entropy of modes under about 100 cm⁻¹ is damped by Grimme's formula. All the methods share these terms.", "rates": "Transition-state theory from the free reactants over each saddle, with Eckart's tunnelling. That is in series with their meeting, as hard spheres 5 Å across, and with the products' parting, by detailed balance with such a meeting (or for a single product, with its falling apart at kT/h). They're forward rates, in the limit of high pressure, with any complex in a steady state. An error of 10 kJ/mol changes one eightfold at 300 °C. The shared entropies' error can be tenfold too, and isn't in the spread."}, "known_errors": ["Against measurements on small molecules, ωB97M-V missed three of our five marks. Its reaction enthalpies are off by 7 kJ/mol on average (8%) in 27 cases with no transition metal, which passed, and by 20 (24%) in 14 with one, which missed. Its 16 rates of abstraction are off threefold on average, which passed. Its 12 other rates are off twentyfold, and their changes between like cases by 106%, which missed. The worst are its only two of transition metals: Ti(NMe2)4 with NH3 is ten million times too slow, for no known reason, and Fe(CO)4 with H2, which changes spin, 20,000 times too fast. Its 20 activation energies are off by 7 kJ/mol (42%), which missed. In that order CCSD(T), which lacks that Ti case, is off by 6%, 16%, elevenfold, eightfold and 21%. Four more cases have no calculated rate. Nearly all the rates are of silanes and germanes, and none is of Mo, W, Ru, Rh or Ir, nor of an exchange between centres, a silylation, an addition to an oxo or a transfer of O.", "In 47 random cases with a rate, most of them small, a separate search from other random starts gave one over ten times higher in 1 (2%), by 300,000 times, and over ten times lower in 2.", "DFT refines only the potential's lowest saddle for a stage, unless that fails. "], "molecules": {"HfCl4": {"spin": "singlet", "reacting_bonds": ["Hf–Cl 2.31 Å, order 1.17"], "charges_e": ["Hf +0.66"], "dipole_D": 0.0, "symmetry_number": 12}, "Ga(CH3)3": {"spin": "singlet", "reacting_bonds": ["Ga–C 1.97 Å, order 1.03"], "charges_e": ["Ga +0.52"], "dipole_D": 0.0, "symmetry_number": 6}, "Hf(CH3)Cl3": {"spin": "singlet", "reacting_bonds": ["Hf–C 2.17 Å, order 1.10"], "charges_e": ["Hf +0.68"], "dipole_D": 1.23, "symmetry_number": 3}, "Ga(CH3)2Cl": {"spin": "singlet", "reacting_bonds": ["Ga–Cl 2.17 Å, order 1.04"], "charges_e": ["Ga +0.53"], "dipole_D": 2.94, "symmetry_number": 2}}, "reaction_enthalpy_at_298_K_kJ_mol": {"ωB97M-V": 33.0, "PW6B95-D3(BJ)": 33.7, "PBE0-D3(BJ)": 32.9, "r²SCAN-D4": 33.7, "CCSD(T)": 38.7, "range": "5.8 kJ/mol, 17% of their mean size", "signs": "agree"}, "of_which_zero_point_kJ_mol": -1.3, "reaction_entropy_at_298_K_J_mol_K": 18.3, "ωB97M-V_reaction_free_energy_at_1_bar_kJ_mol": {"100 °C": 25.9, "200 °C": 23.5, "300 °C": 21.1, "400 °C": 18.5}, "paths": [{"whole_spin": "singlet", "tries": 64, "path": "The lowest found. A lower one may exist.", "stages": [{"no_barrier": "On the potential the free products can fall together into the reactants' complex with no barrier. ωB97X-D3(BJ) single points at 21 places on that approach, from +2 to -128 kJ/mol over those molecules in their lowest spins, show none over 4 kJ/mol, though one between two of them wouldn't show, and that functional and basis tend to bind more than ωB97M-V does."}], "lowest_complexes_found": [{"what": "an intermediate with both the old and the new bonds, off the path that was found", "enthalpy_over_the_free_reactants_at_298_K_kJ_mol": {"ωB97M-V": -39.3, "PW6B95-D3(BJ)": -44.5, "PBE0-D3(BJ)": -39.5, "r²SCAN-D4": -38.6, "range": "5.9 kJ/mol, 15% of their mean size", "signs": "agree"}, "entropy_at_298_K_J_mol_K": -184.2, "parting": ["Hf–Cl 2.52 Å, order 0.65", "Ga–C 2.03 Å, order 0.82"], "forming": ["Hf–C 2.67 Å, order 0.31", "Ga–Cl 2.40 Å, order 0.48"], "other_bonds_between_the_two": ["Hf–Ga 2.79 Å, order 0.16", "Hf–C 2.67 Å, order 0.31"], "charge_on_the_first_reactants_atoms_e": -0.16}, {"what": "the products' complex", "enthalpy_over_the_free_reactants_at_298_K_kJ_mol": {"ωB97M-V": -51.2, "PW6B95-D3(BJ)": -48.8, "PBE0-D3(BJ)": -49.1, "r²SCAN-D4": -48.9, "range": "2.4 kJ/mol, 5% of their mean size", "signs": "agree"}, "entropy_at_298_K_J_mol_K": -156.2, "parting": ["Hf–Cl 2.55 Å, order 0.60", "Ga–C 4.32 Å, order 0.00"], "forming": ["Hf–C 2.17 Å, order 1.15", "Ga–Cl 2.37 Å, order 0.50"], "other_bonds_between_the_two": ["Cl–Ga 2.38 Å, order 0.49"], "charge_on_the_first_reactants_atoms_e": -0.06}]}], "rates": {"no_saddle": "The methods enter only by the reaction's free energy, so their agreement says nothing of the rate's error.", "°C": [100, 200, 300, 400], "log10_rate_constant_cm3_per_molecule_and_s": {"ωB97M-V": [-13.3, -12.2, -11.5, -11.0], "PW6B95-D3(BJ)": [-13.4, -12.3, -11.5, -11.0], "PBE0-D3(BJ)": [-13.2, -12.2, -11.5, -10.9], "r²SCAN-D4": [-13.4, -12.3, -11.5, -11.0], "CCSD(T)": [-14.1, -12.8, -12.0, -11.4], "range": [0.9, 0.6, 0.5, 0.5]}, "ωB97M-V_log10_chance_per_collision": [-3.6, -2.6, -1.9, -1.5], "ωB97M-V_limited_at_300_°C_by": "the products' parting, so this is only a ceiling, and the need to line up can make the real rate far lower"}, "run_times": ["search over shapes, conformers and spins, with the learned potential OrbMol-v2, 4 runs (5 to 13 atoms): 17 to 24 s each on 4 vCPUs (AMD EPYC, Intel Xeon).", "ωB97X-D3(BJ) relaxations and vibrations, and single points in four functionals, in PySCF, 2 runs (5 to 8 atoms): 173 to 181 s each on 8 vCPUs (AMD EPYC).", "ωB97X-D3(BJ) relaxations and vibrations, and single points in four functionals, in PySCF, 2 runs (10 to 13 atoms): 248 to 341 s each on 4 vCPUs (Intel Xeon).", "search for a reaction's path, with the learned potential OrbMol-v2 (18 atoms): 498 s on 16 vCPUs (AMD EPYC).", "ωB97X-D3(BJ) single points along a path, in PySCF (18 atoms): 590 s on 16 vCPUs (AMD EPYC).", "ωB97X-D3(BJ) relaxation of a complex, its vibrations, and single points in four functionals, in PySCF, 2 runs (18 atoms): 1,866 to 2,191 s each on 16 vCPUs (AMD EPYC, Intel Xeon).", "CCSD(T) in a triple-zeta basis, and MP2 in that and a quadruple-zeta one, in PySCF, 4 runs (5 to 13 atoms): 256 to 671 s each on 8 vCPUs (AMD EPYC, Intel Xeon)."]}